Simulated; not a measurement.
{"material": "R-3m Al₄C₃(0001) on P4₂/mnm TiO₂(110)", "family": "junctions of semiconductors and insulators", "design": {"substrate": "TiO2", "film": "Al4C3", "fit": 1}, "method": "One abrupt interface between two stoichiometric slabs in vacuum, at 0 K, with the film strained to the substrate. Each crystal was relaxed beforehand in r²SCAN+rVV10 in VASP. The learned potential PET-MAD ranked its faces and endings, and with D3 chose the arrangement, and but for a ferromagnet set the film's thinning and inner displacements and each slab's far face, which DFT holds as they are. r²SCAN+rVV10 in our DFT code (PAW, 480 eV, dipole correction) relaxed up to 6 Å on each side of the interface, and the same atoms of each slab alone, for up to three pairs of endings. The values are those of the pair with the highest work of separation less what its two cuts cost in the potential. Band edges are those of the unstrained bulk crystals in HSE06, plus any spin–orbit shift from r²SCAN in VASP, lined up by the atoms' potentials in each slab's middle, and followed to the interface along any field there.", "check_against_measurements": {"summary": "The valence offsets were compared with published measurements on 103 pairs, whatever face was measured, and the conduction offsets on 40, many of them derived from measured gaps. They were 0.91 and 0.93 eV off (root mean square). Half of the valence offsets were within 0.38 eV, but 19 missed by over 1 eV, and the worst by 3.9 eV. Sorted afterwards, those with a face that is said to be made neutral by a partly filled plane, or with a warning of a field, did no better than predicting no change, and those with a gap of over 6 eV were about 1.2 eV off. The work and the dipole are unchecked. About a fifth of the library was added after this comparison: most of its magnets, ordered alloys and semimetals, every crystal of over 24 atoms, and those with Pr, Nd or a noble gas.", "properties": {"valence offset": {"bar": "missed, with a mean error in a change of 0.92 eV, against a bar of 0.35 and 1.76 for predicting no change", "least_change_taken_as_resolved": "0.95 eV"}, "conduction offset": {"bar": "missed, with a mean error in a change of 0.70 eV, against a bar of 0.35 and 1.42 for predicting no change", "least_change_taken_as_resolved": "0.95 eV"}}}, "known_limit": "Our DFT code often warns that a k-mesh, which is shifted off Γ, lacks the crystal's symmetry. For 107 bulk crystals with that warning, the HSE06 gaps were within 0.1 eV of VASP's. Its effect on the slabs is untested.", "warnings": ["Nothing tests whether the two crystals would react, or whether this interface could be grown. Other faces, endings or oxygen contents can give very different values."], "caution": "Some of these results are doubtful; see the notes after them.", "substrate": {"formula": "TiO2", "space_group": "P4_2/mnm", "lattice_lengths_A": [4.587, 4.587, 2.957], "face": "(110)", "cells_in_the_ending": 1, "outer_planes_before_relaxing": "O, Ti₂O₂ at 1.3 Å, O at 2.5 Å", "hse06_gap_eV": 3.37, "spin_orbit_coupling_included": false, "bare_ionisation_energy_eV": 8.06, "bare_electron_affinity_eV": 4.69}, "film": {"formula": "Al4C3", "space_group": "R-3m", "lattice_lengths_A": [3.33, 3.33, 24.898], "face": "(0001)", "cells_in_the_ending": 1, "outer_planes_before_relaxing": "Al, C at 0.3 Å, Al at 2.2 Å", "hse06_gap_eV": 2.14, "spin_orbit_coupling_included": false, "bare_ionisation_energy_eV": 4.65, "bare_electron_affinity_eV": 2.51}, "fit": "4 cells of Al₄C₃(0001) on 2 of TiO₂(110), with [10-10] along [001], in 38.4 Å² and 156 atoms; the film is strained by +2.5% and −2.6% in the plane and +0.1% along its normal", "values": {"valence_offset_eV": 2.51, "conduction_offset_eV": 1.28, "work_of_separation_J_per_m2": 0.94, "shortest_distance_across_A": 1.91, "interface_dipole_eV": -0.9, "alignment": "staggered (type II), with the lower conduction edge in TiO₂ and the higher valence edge in Al₄C₃"}, "standard_errors": {"valence_offset_eV": 0.2, "conduction_offset_eV": 0.2}, "definitions": {"valence_offset_eV": "The film's valence edge less the substrate's.", "conduction_offset_eV": "The film's conduction edge less the substrate's.", "work_of_separation_J_per_m2": "The energy to part the interface into two relaxed slabs, with the film still strained.", "shortest_distance_across_A": "The shortest distance between an atom of the substrate and one of the film.", "interface_dipole_eV": "How far joining raises the film's levels against the substrate's, from where a common vacuum level puts them.", "standard_errors": "Rough allowances for tied endings, a field in a slab or charge in r²SCAN's bands. They aren't statistical, and leave out the method's own error."}, "search": ["the learned potential PET-MAD, with D3's dispersion, relaxed 32 placings, and has a work of separation of 1.14 J/m² for this one", "TiO₂ ends, before relaxing and in one cell of its face, in O, Ti₂O₂ at 1.3 Å, O at 2.5 Å", "Al₄C₃ ends, before relaxing and in one cell of its face, in Al, C at 0.3 Å, Al at 2.2 Å"], "other_endings": [], "bonding": "shortest distance across 1.91 Å (Al–O, the film's atom first); contacts within 1.17 times their covalent radii and 0.7 Å of both atoms' shortest: Al–O 5.2 per nm² at 1.91 Å", "structure": {"cell_A": [[5.915, 0.0, 0.0], [0.0, 6.488, 0.0], [0.0, 0.0, 57.6]], "symbols": "O Ti Ti O O O O Ti Ti O O O O Ti Ti O O O O Ti Ti O O O O Ti Ti O O O O Ti Ti O O O O Ti Ti O O O O Ti Ti O O O O Ti Ti O O O O Ti Ti O O O O Ti Ti O O O O Ti Ti O O O Al C Al C Al C Al Al C Al C Al C Al Al C Al C Al C Al Al C Al C Al C Al Al C Al C Al C Al Al C Al C Al C Al Al C Al C Al C Al Al C Al C Al C Al Al C Al C Al C Al Al C Al C Al C Al Al C Al C Al C Al Al C Al C Al C Al", "substrate_atoms": 72, "positions_from_the_learned_potential_A": [[0.01, 6.48, 6.89], [0.0, 3.24, 8.34], [1.5, 0.0, 7.95], [1.48, 2.03, 8.01], [1.48, 4.46, 8.02], [0.0, 0.0, 9.42], [0.0, 3.24, 10.14], [0.01, 6.49, 11.28], [1.48, 3.24, 11.5], [1.48, 5.19, 11.38], [1.48, 1.3, 11.38], [0.0, 3.24, 12.67], [0.0, 0.0, 13.38], [0.0, 3.24, 14.65], [1.48, 0.0, 14.65], [1.48, 1.97, 14.65], [1.48, 4.51, 14.65], [0.0, 0.0, 15.92], [0.0, 3.24, 16.62], [0.0, 0.0, 17.89], [1.48, 3.24, 17.89], [1.48, 5.22, 17.89], [1.48, 1.27, 17.89], [0.0, 3.24, 19.16], [0.0, 0.0, 19.86], [5.9, 3.28, 21.13], [1.48, 0.06, 21.04], [1.48, 1.96, 21.15], [1.48, 4.53, 21.15], [5.91, 6.46, 22.39], [0.0, 3.24, 23.13], [5.91, 6.4, 24.19], [1.43, 3.24, 24.45], [1.53, 5.26, 24.51], [1.42, 1.23, 24.48], [0.0, 3.42, 25.66], [2.97, 6.48, 6.89], [2.96, 3.24, 8.34], [4.45, 0.0, 7.95], [4.44, 2.03, 8.01], [4.44, 4.46, 8.02], [2.96, 0.0, 9.42], [2.96, 3.24, 10.14], [2.97, 6.49, 11.28], [4.44, 3.24, 11.5], [4.44, 5.19, 11.38], [4.44, 1.3, 11.38], [2.96, 3.24, 12.67], [2.96, 0.0, 13.38], [2.96, 3.24, 14.65], [4.44, 0.0, 14.65], [4.44, 1.97, 14.65], [4.44, 4.51, 14.65], [2.96, 0.0, 15.92], [2.96, 3.24, 16.62], [2.96, 0.0, 17.89], [4.44, 3.24, 17.89], [4.44, 5.22, 17.89], [4.44, 1.27, 17.89], [2.96, 3.24, 19.16], [2.96, 0.0, 19.86], [2.94, 3.29, 21.14], [4.44, 0.05, 21.03], [4.44, 1.96, 21.15], [4.43, 4.53, 21.15], [2.95, 0.03, 22.4], [2.96, 3.24, 23.12], [2.95, 0.08, 24.19], [4.38, 3.24, 24.44], [4.38, 5.25, 24.48], [4.48, 1.22, 24.52], [2.96, 3.06, 25.66], [1.74, 0.8, 50.71], [5.72, 0.8, 50.48], [5.71, 0.8, 48.53], [1.79, 0.8, 47.53], [0.84, 2.42, 46.54], [0.82, 2.43, 44.63], [1.85, 0.81, 44.3], [0.81, 2.43, 42.48], [1.84, 0.81, 42.14], [1.8, 0.81, 40.22], [0.84, 2.43, 39.23], [2.83, 2.43, 38.24], [2.79, 2.43, 36.32], [0.86, 2.43, 35.98], [5.74, 4.05, 34.17], [0.85, 2.43, 33.83], [0.84, 2.41, 31.91], [5.79, 0.8, 30.93], [1.92, 0.85, 29.89], [1.87, 0.85, 27.93], [2.87, 5.66, 27.78], [1.74, 4.05, 50.71], [5.72, 4.05, 50.48], [5.71, 4.05, 48.53], [1.79, 4.05, 47.53], [0.84, 5.67, 46.54], [0.82, 5.67, 44.63], [1.85, 4.05, 44.3], [0.81, 5.67, 42.48], [1.84, 4.05, 42.14], [1.8, 4.05, 40.22], [0.84, 5.67, 39.23], [2.83, 5.67, 38.24], [2.79, 5.67, 36.32], [0.86, 5.67, 35.98], [5.74, 0.81, 34.17], [0.85, 5.67, 33.83], [0.83, 5.69, 31.91], [5.78, 4.05, 30.98], [1.86, 4.04, 29.95], [1.82, 4.07, 28.07], [2.9, 2.52, 27.49], [4.7, 2.42, 50.71], [2.77, 2.42, 50.48], [2.75, 2.43, 48.53], [4.75, 2.42, 47.53], [3.8, 4.05, 46.54], [3.78, 4.05, 44.63], [4.8, 2.43, 44.3], [3.77, 4.05, 42.48], [4.79, 2.43, 42.14], [4.76, 2.43, 40.22], [3.79, 4.05, 39.23], [5.79, 4.05, 38.24], [5.75, 4.05, 36.32], [3.82, 4.05, 35.98], [2.78, 5.67, 34.17], [3.81, 4.05, 33.83], [3.8, 4.06, 31.91], [2.82, 2.43, 30.98], [4.82, 2.44, 29.95], [4.78, 2.41, 28.07], [5.83, 0.81, 27.78], [4.7, 5.67, 50.71], [2.77, 5.67, 50.48], [2.75, 5.67, 48.53], [4.75, 5.67, 47.53], [3.8, 0.8, 46.54], [3.78, 0.81, 44.63], [4.8, 5.67, 44.3], [3.77, 0.81, 42.48], [4.79, 5.67, 42.14], [4.76, 5.67, 40.22], [3.79, 0.81, 39.23], [5.79, 0.81, 38.24], [5.75, 0.81, 36.32], [3.82, 0.81, 35.98], [2.78, 2.43, 34.17], [3.81, 0.81, 33.83], [3.79, 0.79, 31.91], [2.84, 5.68, 30.93], [4.88, 5.63, 29.89], [4.83, 5.63, 27.93], [5.85, 3.96, 27.49]], "relaxed_positions_A": [[0.01, 6.48, 6.89], [0.0, 3.24, 8.34], [1.5, 0.0, 7.95], [1.48, 2.03, 8.01], [1.48, 4.46, 8.02], [0.0, 0.0, 9.42], [0.0, 3.24, 10.14], [0.01, 6.49, 11.28], [1.48, 3.24, 11.5], [1.48, 5.19, 11.38], [1.48, 1.3, 11.38], [0.0, 3.24, 12.67], [0.0, 0.0, 13.38], [0.0, 3.24, 14.65], [1.48, 0.0, 14.65], [1.48, 1.97, 14.65], [1.48, 4.51, 14.65], [0.0, 0.0, 15.92], [0.0, 3.24, 16.62], [0.0, 0.0, 17.89], [1.48, 3.24, 17.89], [1.48, 5.22, 17.89], [1.48, 1.27, 17.89], [0.0, 3.24, 19.16], [0.0, 0.0, 19.86], [5.92, 3.24, 21.16], [1.48, -0.0, 21.06], [1.48, 1.96, 21.15], [1.48, 4.52, 21.15], [5.91, 6.46, 22.42], [0.0, 3.23, 23.14], [5.91, 6.43, 24.22], [1.45, 3.24, 24.46], [1.53, 5.26, 24.55], [1.42, 1.24, 24.5], [0.01, 3.41, 25.68], [2.97, 6.48, 6.89], [2.96, 3.24, 8.34], [4.45, 0.0, 7.95], [4.44, 2.03, 8.01], [4.44, 4.46, 8.02], [2.96, 0.0, 9.42], [2.96, 3.24, 10.14], [2.97, 6.49, 11.28], [4.44, 3.24, 11.5], [4.44, 5.19, 11.38], [4.44, 1.3, 11.38], [2.96, 3.24, 12.67], [2.96, 0.0, 13.38], [2.96, 3.24, 14.65], [4.44, 0.0, 14.65], [4.44, 1.97, 14.65], [4.44, 4.51, 14.65], [2.96, 0.0, 15.92], [2.96, 3.24, 16.62], [2.96, 0.0, 17.89], [4.44, 3.24, 17.89], [4.44, 5.22, 17.89], [4.44, 1.27, 17.89], [2.96, 3.24, 19.16], [2.96, 0.0, 19.86], [2.96, 3.25, 21.16], [4.44, -0.0, 21.06], [4.44, 1.96, 21.15], [4.44, 4.52, 21.15], [2.96, 0.02, 22.42], [2.96, 3.26, 23.14], [2.95, 0.06, 24.22], [4.41, 3.25, 24.46], [4.38, 5.25, 24.5], [4.48, 1.22, 24.55], [2.97, 3.07, 25.68], [1.74, 0.8, 50.76], [5.72, 0.8, 50.52], [5.7, 0.8, 48.58], [1.79, 0.8, 47.57], [0.83, 2.42, 46.59], [0.81, 2.43, 44.68], [1.84, 0.81, 44.34], [0.8, 2.43, 42.52], [1.83, 0.81, 42.18], [1.79, 0.81, 40.27], [0.83, 2.43, 39.27], [2.83, 2.43, 38.28], [2.79, 2.43, 36.37], [0.85, 2.43, 36.03], [5.73, 4.05, 34.21], [0.84, 2.43, 33.87], [0.83, 2.42, 31.95], [5.79, 0.8, 30.95], [1.92, 0.85, 29.93], [1.87, 0.85, 27.96], [2.87, 5.66, 27.8], [1.74, 4.05, 50.76], [5.72, 4.05, 50.52], [5.7, 4.05, 48.58], [1.79, 4.05, 47.57], [0.83, 5.67, 46.59], [0.81, 5.67, 44.68], [1.84, 4.05, 44.34], [0.8, 5.67, 42.52], [1.83, 4.05, 42.18], [1.79, 4.05, 40.27], [0.83, 5.67, 39.27], [2.83, 5.67, 38.28], [2.79, 5.67, 36.37], [0.85, 5.67, 36.03], [5.73, 0.81, 34.21], [0.84, 5.67, 33.87], [0.82, 5.69, 31.95], [5.77, 4.05, 31.0], [1.85, 4.04, 29.99], [1.8, 4.07, 28.1], [2.9, 2.53, 27.5], [4.69, 2.42, 50.76], [2.76, 2.42, 50.52], [2.74, 2.43, 48.58], [4.74, 2.43, 47.57], [3.79, 4.05, 46.59], [3.77, 4.05, 44.68], [4.8, 2.43, 44.34], [3.76, 4.05, 42.52], [4.79, 2.43, 42.18], [4.75, 2.43, 40.27], [3.79, 4.05, 39.27], [5.78, 4.05, 38.28], [5.74, 4.05, 36.37], [3.81, 4.05, 36.03], [2.78, 5.67, 34.21], [3.8, 4.05, 33.87], [3.79, 4.07, 31.95], [2.81, 2.43, 31.0], [4.81, 2.44, 29.99], [4.76, 2.41, 28.1], [5.83, 0.82, 27.8], [4.69, 5.67, 50.76], [2.76, 5.67, 50.52], [2.74, 5.67, 48.58], [4.74, 5.67, 47.57], [3.79, 0.8, 46.59], [3.77, 0.81, 44.68], [4.8, 5.67, 44.34], [3.76, 0.81, 42.52], [4.79, 5.67, 42.18], [4.75, 5.67, 40.27], [3.79, 0.81, 39.27], [5.78, 0.81, 38.28], [5.74, 0.81, 36.37], [3.81, 0.81, 36.03], [2.78, 2.43, 34.21], [3.8, 0.81, 33.87], [3.78, 0.79, 31.95], [2.83, 5.68, 30.95], [4.87, 5.63, 29.93], [4.82, 5.63, 27.96], [5.86, 3.95, 27.5]], "largest_force_eV_per_A": 0.076}, "notes_on_the_results": {"warnings": ["The slab of TiO₂ carries a field, by which its levels are put 0.33 eV lower at the interface than in its middle. The values are less sure for that.", "In r²SCAN's narrower gaps the two crystals' bands overlap, so charge that passes between them may make the offsets too small."]}, "run_times": ["structure search with the learned potential PET-MAD and D3 (156 atoms): 207 s on 16 vCPUs (AMD EPYC).", "r²SCAN+rVV10 potentials and edges of a bulk crystal in our DFT code, 2 runs (6 to 7 atoms): 4 to 5 s each on 16 vCPUs (AMD EPYC).", "HSE06 band edges of a bulk crystal in our DFT code, 2 runs (6 to 7 atoms): 6 to 17 s each on 16 vCPUs (AMD EPYC).", "r²SCAN+rVV10 relaxation of a slab in our DFT code, 3 runs (72 to 156 atoms): 57 to 552 s each on 16 vCPUs (AMD EPYC, Intel Xeon).", "r²SCAN+rVV10 single point of a slab in our DFT code, 3 runs (72 to 156 atoms): 47 to 231 s each on 16 vCPUs (AMD EPYC, Intel Xeon)."]}